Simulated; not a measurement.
{"formula": "RaHf(PO4)2", "space_group": "C2/m", "property": "effective masses", "method": {"name": "r²SCAN without spin–orbit coupling or phonons, as the bare bands' conductivity masses, averaged over each edge's carriers at 300 K", "program": "The DFT code and BoltzTraP2 26.3.1"}, "notes": ["A carrier's mass is the harmonic mean over directions.", "The distance to the next band is the least at one k-point, among the states within 0.1 eV of the edge.", "Coordinates of k are in the reciprocal axes of the conventional cell.", "The remaining notes are on the crystal's structure and ground state.", "Nearly all the compounds of Ra from which the hull is built are copies of like elements' compounds, so a missing competing phase is likelier than usual.", "The gap in r²SCAN is typically 20 to 30% too narrow, by our tests."], "caution": "Some of these results are doubtful; see the notes after them.", "values": {"electron_mass_mₑ": 1.0, "electron_masses_by_direction_mₑ": {"along b": 0.76, "at 15° from the normal to the ab plane": 0.93, "at 15° from a": 1.6}, "electron_density_of_states_mass_mₑ": 0.96, "effective_density_of_conduction_states_at_300_K_per_cm3": 2.4e+19, "conduction_bottom_at": "Γ", "distance_to_the_next_conduction_band_eV": 0.51, "hole_mass_mₑ": 3.3, "hole_masses_by_direction_mₑ": {"along b": 1.8, "at 12° from [10−1]": 3.1, "at 8° from [101]": 24}, "hole_density_of_states_mass_mₑ": 5.6, "effective_density_of_valence_states_at_300_K_per_cm3": 3.3e+20, "valence_top_at": "zone-boundary point k = (0, 0, 0.5)", "distance_to_the_next_valence_band_eV": 0.0}, "structure": {"cell": {"a": 8.68, "b": 5.319, "c": 8.057, "beta": 93.37}, "sites": [["Ra", "2a", 0, 0, 0], ["Hf", "2c", 0, 0, 0.5], ["P", "4i", 0.3611, 0, 0.7152], ["O", "4i", 0.2229, 0, 0.588], ["O", "4i", 0.317, 0, 0.8941], ["O", "8j", 0.0401, 0.2643, 0.3177]], "relaxed_in": "r²SCAN", "starting_structure": "a guess, made by putting other elements into another crystal's structure, with its cell estimated from like compounds, by learned potentials and a fit to DFT's volumes"}, "ground_state": {"method": "r²SCAN", "program": "dft", "energy_above_hull_meV_per_atom": 0, "magnetic_order": "none"}, "notes_on_the_results": {"on_the_method": {"known_error": "We have no test on bands as narrow as its holes', whose masses depend strongly on the functional, and whose real carriers often hop as small polarons, while in our tests the electrons' masses of 12 semiconductors were 8% off HSE06's."}}, "run_times": {"this_property": ["r²SCAN single point with band energies (12 atoms, 48 k-points, bands at 82 k-points): 35 s on 4 vCPUs (Intel Xeon).", "r²SCAN single point with band energies, 4 runs (12 atoms, 48 k-points): from 7 s (bands at 256 k-points) to 27 s (bands at 320 k-points) on 16 vCPUs, summing to 52 s.", "BoltzTraP2, band interpolation and Boltzmann transport (12 atoms, 6 bands, 593 irreducible k-points): 9 s on 4 vCPUs (Intel Xeon).", "Together these used 17 vCPU-minutes."]}}